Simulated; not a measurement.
{"series": "Adsorption of compounds of Al on amorphous InGaZnO₄ with 6.9 OH per nm²", "what_changes": "the ligands", "about": "These values are gathered from the members' own records, and the series may have further members that aren't given here. A pair of members is compared in the methods that have both. The methods disagree on it if two put it in opposite orders, each by more than any stated margin, and it's otherwise too close to tell if one is within that margin. Signs are counted likewise. A percentage is null where the mean size is within the margin. Agreement between methods doesn't show that they're right.", "quantities": [{"quantity": "adsorption energy, in eV", "methods_and_checks": ["Plane-wave PAW DFT, with one adsorbate in a periodic slab's cell. A learned potential proposed the poses, r²SCAN+rVV10 relaxed the best, and the other functionals took its lowest structure, which they relaxed again on metals and left as it was elsewhere, so another form may be lower in them. Each value is for the lowest structure found in which the adsorbate stays whole, counted from the clean slab and the free adsorbate, and is negative for binding. A member that reacted in every start, or in effect in its lowest structure, is missing. Reactions weren't searched for and no barrier was calculated, so a member with no remark on a lower product may be only metastable too. Members can also differ in their cell, as each one's coverage shows, and unlike surfaces in their slab's thickness and in how fully they're ended."], "members": [{"member": "AlCl3", "note": "0.9 per nm²; Al bonded to the surface's O at 1.74 Å, hydrogen-bonded, with 1 Ga–O bond of the slab opened; counted from a metastable form of the clean slab; counted from the monomer, though its vapour can be largely dimers; its class is unchecked against measurements", "r²SCAN+rVV10": -2.96, "rev-vdW-DF2": -2.52, "RPBE-D3": -2.3, "HSE06-D3": -2.92, "ωB97M-V": -2.97}, {"member": "AlMe2Cl", "note": "0.9 per nm²; Al bonded to the surface's O at 1.82 Å, hydrogen-bonded, with 2 Zn–O bonds of the slab opened; counted from a metastable form of the clean slab; counted from the monomer, though its vapour can be largely dimers; its class is unchecked against measurements", "r²SCAN+rVV10": -2.31, "rev-vdW-DF2": -1.96, "RPBE-D3": -1.86, "HSE06-D3": -2.35, "ωB97M-V": -2.27}, {"member": "AlMe3", "note": "0.9 per nm²; Al bonded to the surface's O at 1.89 Å; counted from a metastable form of the clean slab; counted from the monomer, though its vapour can be largely dimers; the search also met a lower product of a reaction, at -2.96 eV in r²SCAN+rVV10; its class is unchecked against measurements", "r²SCAN+rVV10": -1.85, "rev-vdW-DF2": -1.58, "RPBE-D3": -1.47, "HSE06-D3": -1.87, "ωB97M-V": -1.78}, {"member": "AlMe2(OiPr)", "note": "0.9 per nm²; Al bonded to the surface's O at 1.78 Å, with 1 Ga–O bond of the slab opened; counted from a metastable form of the clean slab; counted from the monomer, though its vapour can be largely dimers; its class is unchecked against measurements", "r²SCAN+rVV10": -2.98, "rev-vdW-DF2": -2.62, "RPBE-D3": -2.63, "HSE06-D3": -2.91, "ωB97M-V": -3.01}, {"member": "AlEt3", "note": "0.9 per nm²; Al bonded to the surface's O at 1.90 Å; counted from a metastable form of the clean slab; counted from the monomer, though its vapour can be largely dimers; the search also met a lower product of a reaction, at -2.80 eV in r²SCAN+rVV10; its class is unchecked against measurements", "r²SCAN+rVV10": -2.09, "rev-vdW-DF2": -1.74, "RPBE-D3": -1.7, "HSE06-D3": -2.09, "ωB97M-V": -2.05}], "agreement": {"margin": 0.05, "all methods": {"on_each_member's_sign": {"agree": 5, "disagree": 0}, "on_each_pair's_order": {"agree": 9, "disagree": 0, "too_close_to_tell": 1}}, "rev-vdW-DF2 against r²SCAN+rVV10": {"on_each_member's_sign": {"agree": 5, "disagree": 0}, "on_each_pair's_order": {"agree": 9, "disagree": 0, "too_close_to_tell": 1}, "mean_difference": 0.354, "mean_absolute_difference_as_percent_of_the_mean_size": 14.5, "mean_absolute_difference_in_changes_between_members_as_percent_of_their_mean_size": 11.2}, "RPBE-D3 against r²SCAN+rVV10": {"on_each_member's_sign": {"agree": 5, "disagree": 0}, "on_each_pair's_order": {"agree": 9, "disagree": 0, "too_close_to_tell": 1}, "mean_difference": 0.446, "mean_absolute_difference_as_percent_of_the_mean_size": 18.3, "mean_absolute_difference_in_changes_between_members_as_percent_of_their_mean_size": 22.0}, "HSE06-D3 against r²SCAN+rVV10": {"on_each_member's_sign": {"agree": 5, "disagree": 0}, "on_each_pair's_order": {"agree": 9, "disagree": 0, "too_close_to_tell": 1}, "mean_difference": 0.01, "mean_absolute_difference_as_percent_of_the_mean_size": 1.4, "mean_absolute_difference_in_changes_between_members_as_percent_of_their_mean_size": 8.9}, "ωB97M-V against r²SCAN+rVV10": {"on_each_member's_sign": {"agree": 5, "disagree": 0}, "on_each_pair's_order": {"agree": 9, "disagree": 0, "too_close_to_tell": 1}, "mean_difference": 0.022, "mean_absolute_difference_as_percent_of_the_mean_size": 1.6, "mean_absolute_difference_in_changes_between_members_as_percent_of_their_mean_size": 8.0}}}]}